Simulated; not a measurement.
{"series": "Interstitial H at the 1/2⟨111⟩ 71° mixed dislocation in bcc elements", "what_changes": "the host", "about": "These values are gathered from the members' own records, and the series may have further members that aren't given here. A pair of members is compared in the methods that have both. The methods disagree on it if two put it in opposite orders, each by more than any stated margin, and it's otherwise too close to tell if one is within that margin. Signs are counted likewise. A percentage is null where the mean size is within the margin. Agreement between methods doesn't show that they're right.", "quantities": [{"quantity": "the binding energy at the best place found, in eV (positive for attraction)", "methods_and_checks": ["Plane-wave PAW DFT, on periodic arrays of dislocations 1 to 4 nm apart. PBEsol relaxed the structures, or RPBE those of Fe, Co and Ni, and the other methods are single points. This kind of calculation narrowly missed its check against measurements. r²SCAN gave 9 of 13 bindings within a factor of 1.5 (median error 18%), while H in Al, N in Fe, O in Ta and Ag in Al were 36 to 70% too weak. Differences between like cases had 13 of 16 signs right, but a median error of 53%, where 50% was allowed. That covers only the hosts Al, Fe, Ni, Cu, Ag, Ta and W."], "members": [{"member": "Nb", "PBEsol": 0.16, "r²SCAN": 0.14, "RPBE": 0.14}, {"member": "Mo", "PBEsol": 0.72, "r²SCAN": 0.71, "RPBE": 0.66}, {"member": "Ta", "PBEsol": 0.18, "r²SCAN": 0.17, "RPBE": 0.16}, {"member": "W", "PBEsol": 0.9, "r²SCAN": 0.9, "RPBE": 0.84}], "agreement": {"margin": 0.03, "all methods": {"on_each_member's_sign": {"agree": 4, "disagree": 0}, "on_each_pair's_order": {"agree": 5, "disagree": 0, "too_close_to_tell": 1}}, "r²SCAN against PBEsol": {"on_each_member's_sign": {"agree": 4, "disagree": 0}, "on_each_pair's_order": {"agree": 5, "disagree": 0, "too_close_to_tell": 1}, "mean_difference": -0.01, "mean_absolute_difference_as_percent_of_the_mean_size": 2.0, "mean_absolute_difference_in_changes_between_members_as_percent_of_their_mean_size": 2.2}, "RPBE against PBEsol": {"on_each_member's_sign": {"agree": 4, "disagree": 0}, "on_each_pair's_order": {"agree": 5, "disagree": 0, "too_close_to_tell": 1}, "mean_difference": -0.04, "mean_absolute_difference_as_percent_of_the_mean_size": 8.2, "mean_absolute_difference_in_changes_between_members_as_percent_of_their_mean_size": 5.8}}}]}